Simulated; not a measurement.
{"formula": "Y3Mg2Au4", "space_group": "Amm2", "property": "orbital make-up of the electronic states", "method": {"name": "r²SCAN, with Löwdin's projections of the states", "program": "our DFT code", "known_error": "In our tests on 61 crystals, our DFT code and VASP agreed within 0.05 eV on a centre and 1 point on a share nine times in ten, but another choice of orbitals often changes a share by 10 to 60% of itself, and typically moves a centre by 0.1 eV, or by 0.3 for an early metal's d and 0.7 for a metal's p."}, "notes": ["Our DFT code projects the states on free atoms' orbitals, made orthogonal by Löwdin's method, and our own script averages over energy, so counts and shares are approximate.", "A shell's centre is the mean energy of the middle 80% of its filled states, over all its element's atoms, and its marks are the means around their 10% and 90% points. Its count includes its share of the bonds, so a formally empty shell has one too.", "Energies are from the Fermi level, and states are counted down to −12 eV, or −17 for Y 4d. A shell may have gaps between its marks, so its centre is a mean and needn't be a level. Weight in a distant band can pull a mark far out, and the centre too.", "Densities of states are of both spins, and are converged to about 5%, except beside narrow peaks and in dips. Those at the Fermi level are averaged over about 0.1 eV, so beside a steep edge they take in its tail.", "The d shell of Y is wide enough to take in part of the neighbours' states, so its weight in the filled states and at the Fermi level can be too high.", "These states are calculated without spin–orbit coupling, which would split Au 5d."], "caution": "Some of these results are doubtful; see the notes after them.", "values": {"filled_shells": {"Y 4d": {"electrons_per_atom": 2.2, "centre_eV": -2.34, "lower_mark_eV": -5.7, "upper_mark_eV": -0.2}, "Au 5d": {"electrons_per_atom": 9.6, "centre_eV": -5.07, "lower_mark_eV": -5.8, "upper_mark_eV": -4.0}}, "states_at_the_fermi_level_per_eV_per_atom": 0.65, "mean_states_per_eV_per_atom_in_ranges_from_the_fermi_level": {"−1.5 to 0 eV": 0.47, "−0.3 to 0 eV": 0.74, "0 to 0.3 eV": 0.66, "0 to 1.5 eV": 0.54}, "shares_at_the_fermi_level_percent": {"Y 4d": 56, "Au 5d": 4, "the rest": 40}, "states_at_the_fermi_level_per_eV_per_atom_of_its_element": {"Y 4d": 1.09, "Au 5d": 0.057}}, "structure": {"cell": {"a": 3.927, "b": 13.1, "c": 7.723}, "sites": [["Y", "2a", 0, 0, 0], ["Y", "4d", 0, 0.1872, 0.3586], ["Mg", "4e", 0.5, 0.1252, 0.6992], ["Au", "2a", 0, 0, 0.5926], ["Au", "2b", 0.5, 0, 0.3046], ["Au", "4e", 0.5, 0.1763, 0.0542]], "relaxed_in": "r²SCAN", "starting_structure": "a guess, made by putting other elements into another crystal's structure, and relaxing or resizing it with learned potentials"}, "ground_state": {"method": "r²SCAN", "program": "our DFT code", "energy_above_hull_meV_per_atom": 6, "magnetic_order": "none"}, "notes_on_the_results": {"notes": ["Within 1.5 eV of the Fermi level the density of states, per eV and atom and averaged over about 0.1 eV, is highest (0.76) at −0.20 eV. It stays above half of that from −1.08 to +0.97 eV. Within 1.5 eV of the Fermi level it is lowest (0.24) at −1.35 eV.", "The rest of the states lies in shells that aren't named, such as most elements' outer s, or in no orbital, as between the atoms. At the Fermi level it is so large that the named shells are a poor description. Most metals' empty p shells aren't projected on, so their neighbours' counts and shares take in part of that weight."]}, "run_times": {"this_property": ["Our DFT code, r²SCAN single point with density of states (9 atoms, 324 k-points, 1,700-point k-mesh for the density of states): 43 s on 16 vCPUs (AMD EPYC)."]}}